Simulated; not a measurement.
{"formula": "FrTl3Br8", "space_group": "P-3m1", "property": "band gap", "method": {"name": "HSE06, without phonons or spin–orbit coupling, but for the values that name the coupling", "program": "dft", "known_error": "In our tests on 150 semiconductors to which it gave 1 to 4 eV, HSE06 missed the measured gap by 0.3 eV on average, and was up to about 1 eV too narrow in ionic ones."}, "notes": ["The change that spin–orbit coupling makes to the gap is from HSE06 made self-consistent with it.", "In our tests on 16 gaps under 4 eV, HSE06 with the coupling was 0.2 eV narrower than measured on average, and it can be 1 eV narrower in an ionic crystal.", "The remaining notes are on the crystal's structure and ground state.", "Nearly all the compounds of Fr from which the hull is built are copies of like elements' compounds, so a missing competing phase is likelier than usual."], "structure": {"cell": {"a": 7.96, "c": 10.768}, "sites": [["Fr", "1a", 0, 0, 0], ["Tl", "1b", 0, 0, 0.5], ["Tl", "2d", "1/3", "2/3", 0.1901], ["Br", "2d", "1/3", "2/3", 0.9516], ["Br", "6i", 0.1583, 0.8417, 0.2793]], "relaxed_in": "r²SCAN+rVV10", "starting_structure": "a guess, made by putting other elements into another crystal's structure, with its cell estimated from like compounds, by learned potentials and a fit to DFT's volumes"}, "values": {"band_gap_eV": 2.3, "gap_type": "indirect", "valence_top_at": "K", "conduction_bottom_at": "A", "least_direct_gap_eV": 2.42, "least_direct_gap_at": "A", "band_gap_with_spin_orbit_eV": 2.24, "gap_type_with_spin_orbit": "direct, or nearly so", "least_direct_gap_with_spin_orbit_eV": 2.24}, "ground_state": {"method": "r²SCAN+rVV10", "program": "dft", "energy_above_hull_meV_per_atom": 94, "band_gap_eV": 1.77, "band_gap_with_spin_orbit_eV": 1.71, "magnetic_order": "none"}, "run_times": {"this_property": ["HSE06 single point with band energies (12 atoms, 18 k-points, bands at 2 k-points): 31 s on 32 vCPUs (Intel Xeon).", "HSE06 single point with band energies (12 atoms, 9 k-points, bands at 1 k-point): 18 s on 16 vCPUs (Intel Xeon).", "HSE06+SOC single point with band energies (12 atoms, 9 k-points, bands at 1 k-point): 5.6 min on 32 vCPUs (Intel Xeon).", "Together these used 3.4 vCPU-hours."]}}